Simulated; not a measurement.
{"property": "ideal shear strength", "host": "ZnTe", "host_structure": "zinc-blende", "load": "shear on (1 1 1) along [-1 -1 2]", "series": ["Ideal strengths of zinc-blende ZnTe", "The ideal strength of zinc-blende crystals in shear on (1 1 1) along [-1 -1 2]"], "definition": "The crystal's (1 1 1) planes, whose normal is z, are sheared evenly towards [-1 -1 2], which is x, with its atoms and the other five stresses relaxed. The ideal strength is the first peak of the true stress against the engineering strain, along a path that keeps the cell's periodicity and the symmetry that the load leaves. It is an upper bound for a crystal with no defects, and real ones usually fail far below it.", "method": "r²SCAN, PBEsol and RPBE each relaxed the crystal and followed its own path, in VASP 6.6.1 (a patched build), in a cell of 2 atoms with 4,096 k-points and Gaussian smearing of 0.1 eV. All values are from plane waves to 600 eV and the PAW datasets Zn_GW and Te (but Te_GW in HSE06). Stresses were corrected for the basis's Pulay stress. An optimiser of ours relaxed whatever the load's symmetry leaves free, until what was left should change the stress by about 1% or 0.02 GPa, though a point, even the peak, can be some 6% high where the crystal is about to give way. The highest point was then nudged, within that symmetry, and relaxed again more tightly. A fall of under 2% or 0.03 GPa isn't counted as a peak. The peak is the highest calculated point, so its strain can be off by half a step, and its stress can be about 2% low. HSE06 is a single point at r²SCAN's peak, on 125 k-points. Its stress is the slope of its energy along that path, with r²SCAN's change to the finer mesh added, so it only estimates its own peak. The runs had no spin, and at the highest stress a start from parallel moments found no lower state. r²SCAN's path was tested near its highest stress, and further back if it was unstable there. The test took the phonons by finite displacements (Phonopy), at the 16 wavevectors of a supercell of 32 atoms with 36 k-points, and long waves in every direction from the elastic constants under that stress. It misses instabilities at other wavevectors, and any that has healed by that strain. Wavevectors are in the conventional cell's reciprocal vectors. Gaps are those on the k-mesh. There is no spin–orbit coupling, zero-point motion or temperature.", "known_errors": "On the cases calculated so far, the main method missed its check against published measurements, most of them taken from abstracts or at second hand: a crystal's lowest limit in shear differed from the stress at an indenter's first pop-in by 38% (1.9 GPa) at the median of 22 crystals, and was the higher in 12, and the order was right in 83% of the pairs whose measurements differ by over 30%. In a sample of cases, a finer k-mesh with less smearing moved most peaks by under 1%, but several metals' by up to 7%. Where a curve pauses, the mesh can also decide whether that pause counts as the first peak, and so change the value severalfold. Single points in a second code, our DFT code, on the same structures gave most peak stresses within 2%, and all over 1 GPa within 6%. Where PBEsol's peak was estimated in the same way as HSE06's, as a test, it missed that functional's own by 1% at the median, but by over 10% in a few cases.", "peak_stress_GPa": {"r2SCAN": 6.63, "PBEsol": 6.39, "RPBE": 4.98, "HSE06": 6.45}, "agreement": "The methods span 1.65 GPa, or 27% of their mean size.", "strain_at_the_peak_percent": {"r2SCAN": 31.5, "PBEsol": 35.0, "RPBE": 28.0}, "how_the_path_ends": {"r2SCAN, PBEsol and RPBE": "The stress passes through a smooth peak."}, "earlier_instability": "In r²SCAN no tested phonon or long wave is clearly unstable at a strain of 31.5%, where the stress is 100% of its highest.", "peak_stress_over_modulus_under_this_load_r2SCAN": 0.331, "unstrained_crystal": {"space_group": "F-43m (216)", "conventional_cell_to_which_the_indices_refer": {"r2SCAN": {"a_ang": 6.116}, "PBEsol": {"a_ang": 6.069}, "RPBE": {"a_ang": 6.266}}, "modulus_under_this_load_from_the_elastic_constants_r2SCAN_GPa": 20.0, "the_same_from_a_parabola_through_the_path's_first_three_points_r2SCAN_GPa": 20.2, "structure_r2SCAN": {"cell_ang": [[1.248, -2.162, 3.531], [1.248, 2.162, 3.531], [-2.497, 0.0, 3.531]], "atoms_ang": ["Zn 0.000 0.000 0.000", "Te 0.000 0.000 2.648"]}}, "path_r2SCAN": {"columns": ["strain_percent", "stress_GPa", "energy_meV_per_atom", "volume_change_percent", "strain_along_z_percent", "the_Zn–Te_bond_that_stretches_most_ang", "gap_eV"], "rows": ["0.0 | 0.0 | 0.0 | 0.0 | 0.0 | 2.648 | 1.78", "1.4 | 0.29 | 0.4 | 0.0 | 0.0 | 2.648 | 1.75", "3.5 | 0.73 | 2.3 | 0.0 | 0.0 | 2.65 | 1.69", "7.0 | 1.53 | 9.3 | -0.1 | 0.1 | 2.654 | 1.59", "10.5 | 2.38 | 21.4 | -0.1 | 0.3 | 2.663 | 1.47", "14.0 | 3.26 | 39.0 | -0.2 | 0.5 | 2.676 | 1.28", "17.5 | 4.14 | 62.1 | -0.3 | 0.9 | 2.694 | 1.0", "21.0 | 5.0 | 90.7 | -0.3 | 1.4 | 2.718 | 0.72", "24.5 | 5.74 | 124.7 | -0.3 | 2.1 | 2.753 | 0.45", "28.0 | 6.34 | 163.1 | -0.2 | 2.9 | 2.799 | 0.22", "31.5 | 6.63 | 203.9 | 0.3 | 4.0 | 2.876 | 0.0", "33.2 | 6.6 | 224.8 | 0.8 | 4.6 | 2.927 | 0.0", "35.0 | 6.2 | 244.2 | 2.0 | 5.8 | 3.019 | 0.0"]}, "tests_of_stability_r2SCAN": {"columns": ["strain_percent", "lowest_phonon", "stiffness_of_the_softest_long_wave_GPa"], "rows": ["31.5 | 0.84 THz at q = (0.5, 0.5, 0) | -0.2"]}, "path_PBEsol_strain_percent_and_stress_GPa": "0.0 0.0; 1.4 0.27; 3.5 0.7; 7.0 1.46; 10.5 2.27; 14.0 3.11; 17.5 3.95; 21.0 4.74; 24.5 5.46; 28.0 6.01; 31.5 6.33; 35.0 6.39; 36.8 6.28; 38.5 6.04", "path_RPBE_strain_percent_and_stress_GPa": "0.0 0.0; 1.4 0.24; 3.5 0.62; 7.0 1.3; 10.5 2.0; 14.0 2.73; 17.5 3.43; 21.0 4.09; 24.5 4.63; 28.0 4.98; 29.8 4.97; 30.6 4.93; 31.5 4.73", "at_the_highest_stress_r2SCAN": {"space_group": "Cm (8)", "stresses_xx_yy_zz_yz_xz_xy_GPa_tension_positive": [0.02, -0.02, -0.01, 0.0, 6.63, 0.0], "bonds_in_the_cell_with_their_lengths_unstrained_and_here_ang": ["1 Zn–Te: 2.65 to 2.88", "2 Zn–Te: 2.65 to 2.67", "1 Zn–Te: 2.65 to 2.58"], "structure": {"cell_ang": [[2.349, -2.106, 3.671], [2.349, 2.106, 3.671], [-1.361, 0.0, 3.671]], "atoms_ang": ["Zn -0.096 0.000 0.033", "Te 0.930 0.000 2.720"]}}, "gaps_there_on_HSE06's_mesh_eV": {"HSE06": 0.71, "r2SCAN": 0.28}, "run_times": ["r²SCAN relaxation of the crystal, in VASP (2 atoms): 253 s on 16 vCPUs (AMD EPYC).", "r²SCAN relaxations along the path, in VASP, 3 runs (2 atoms): 1,398 to 1,500 s each on 16 vCPUs (AMD EPYC, Intel Xeon).", "r²SCAN single point at the peak, and a trial of moments, in VASP (2 atoms): 676 s on 16 vCPUs (AMD EPYC).", "HSE06 single point at the peak, in VASP (2 atoms): 363 s on 32 vCPUs (AMD EPYC).", "r²SCAN single point at the peak, in VASP (2 atoms): 22 s on 16 vCPUs (AMD EPYC).", "r²SCAN phonons and stiffness of the unstrained crystal, in VASP (32 atoms): 2,783 s on 32 vCPUs (Intel Xeon).", "r²SCAN phonons and stiffness of the strained crystal, in VASP (32 atoms): 6,933 s on 32 vCPUs (AMD EPYC).", "PBEsol relaxation of the crystal, in VASP (2 atoms): 38 s on 16 vCPUs (AMD EPYC).", "PBEsol relaxations along the path, in VASP (2 atoms): 1,074 s on 16 vCPUs (AMD EPYC).", "RPBE relaxation of the crystal, in VASP (2 atoms): 32 s on 16 vCPUs (AMD EPYC).", "RPBE relaxations along the path, in VASP, 2 runs (2 atoms): 448 to 1,225 s each on 16 vCPUs (AMD EPYC)."]}